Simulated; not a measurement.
{"material": "P6₃/mmc C(0001) on F-43m CdTe(110)", "family": "metals on semiconductors and insulators", "design": {"substrate": "CdTe", "film": "C P6_3/mmc", "fit": 1}, "method": "One abrupt interface between two stoichiometric slabs in vacuum, at 0 K, with the film strained to the substrate. Indices are on the axes of each space group's standard setting. Each crystal was relaxed beforehand in r²SCAN+rVV10 in VASP. The learned potential PET-MAD ranked its faces and endings, and with D3 chose the arrangement, and but for magnetic metals and some other magnets set the film's thinning and inner displacements and each slab's far face, which DFT holds as they are. r²SCAN+rVV10 in our DFT code (PAW, 480 eV, dipole correction) relaxed up to 6 Å on each side of the interface, and the same atoms of each slab alone, for up to three pairs of endings. The values are those of the pair with the highest work of separation less the cost of its two cuts, which is the potential's less what the bare slabs gain in DFT. Band edges are those of the unstrained bulk crystals in HSE06, plus any spin–orbit shift from r²SCAN in VASP, lined up by the atoms' potentials in each slab's middle, and followed to the interface along any field there.", "check_against_measurements": {"summary": "The barriers were compared with published measurements on 249 pairs, whatever face was measured and with a pair's two barriers related by its measured gap, and were 0.45 eV off for electrons and 0.53 for holes (root mean square), with the largest misses on wide gaps. Their differences between two substrates under one metal beat predicting none, though for electrons only narrowly without the gaps of over 5 eV, but those between two metals on one substrate didn't: they were 0.44 eV off against 0.38, though 70% of those measured at 0.2 eV or more had the right sign. The works were compared with those of 62 pairs, mostly from liquid drops on ceramics or glass and then raised by 28% (the median by which the solid metals' calculated surface energies exceed their liquids' measured surface tensions), and were 0.76 J/m² too high on average, most of all on nitrides, SiC and diamond, and their differences were worse than predicting none (1.04 against 0.54 J/m²). The dipole is unchecked. Where two metals' barriers were calculated to differ by 0.65 eV or more, the measured difference was typically a third of that, so a ranking of metals is the calculation's, and may not hold in real contacts. The 25 electron barriers that were calculated at 0.6 eV or less, with 1.5 eV or more for holes, were 0.5 eV too low on average. About a fifth of the library was added after this comparison: most of its magnets, ordered alloys and semimetals, every crystal of over 24 atoms, and those with Pr, Nd or a noble gas. Eleven electron barriers with those metals, seven of them Cr's, were then 0.77 eV off, or 0.43 without Cr on BN, which was 2.2 eV too low. Three more were stopped unfinished.", "properties": {"electron barrier": {"bar": "missed, with an error in a change of substrate of 0.63 eV, against a bar of 0.40 and 1.31 for predicting no change", "least_change_taken_as_resolved": "0.65 eV"}, "hole barrier": {"bar": "missed, with an error in a change of substrate of 0.80 eV, against a bar of 0.40 and 1.71 for predicting no change", "least_change_taken_as_resolved": "0.8 eV"}}, "failed": {"a barrier's change between two metals on one substrate": "an error of 0.44 eV, against a bar of 0.40 and 0.38 for predicting no change", "work of separation": "an error in a change of 1.04 J/m², against a bar of 0.45 and 0.54 for predicting no change"}}, "known_limit": "Against measurements of liquid metals on crystals with a gap, this method's works of separation did worse than predicting no change. They are those of ideal, clean faces, and can be many times the measured ones, above all on diamond, SiC and nitrides. Our DFT code often warns that a k-mesh, which is shifted off Γ, lacks the crystal's symmetry. For 107 bulk crystals with that warning, the HSE06 gaps were within 0.1 eV of VASP's. Its effect on the slabs is untested.", "warnings": ["Nothing tests how far the two crystals would react in time, or whether this interface could be grown. Other faces, endings or oxygen contents can give very different values."], "caution": "Some of these results are doubtful; see the notes after them.", "substrate": {"formula": "CdTe", "space_group": "F-43m", "lattice_lengths_A": [6.527, 6.527, 6.527], "face": "(110)", "cells_in_the_ending": 1, "outer_planes_before_relaxing": "CdTe, CdTe at 2.3 Å", "on_the_relaxed_bare_face": "each element's outermost atom lies at a depth of 0.0 Å for Te and 0.8 Å for Cd", "hse06_gap_eV": 1.29, "r2scan_rvv10_gap_without_spin_orbit_coupling_eV": 1.17, "spin_orbit_coupling_included": true, "bare_ionisation_energy_eV": 5.45, "bare_electron_affinity_eV": 4.16}, "film": {"formula": "C", "space_group": "P6_3/mmc", "lattice_lengths_A": [2.456, 2.456, 6.64], "face": "(0001)", "cells_in_the_ending": 1, "outer_planes_before_relaxing": "C₂, C₂ at 3.3 Å", "note": "The lattice lengths are the unstrained crystal's, and the bare levels the strained film's.", "bare_work_function_eV": 4.39}, "fit": "17 cells of C(0001) on 3 of CdTe(110), with [5-4-10] along [001], in 90.4 Å² and 196 atoms; the film is strained by +2.6% and −0.9% in the plane and +0.3% along its normal", "values": {"electron_barrier_eV": 0.43, "hole_barrier_eV": 0.86, "work_of_separation_J_per_m2": 0.2, "shortest_distance_across_A": 3.63, "interface_dipole_eV": -0.2}, "standard_errors": {}, "definitions": {"electron_barrier_eV": "The substrate's conduction edge less the Fermi level.", "hole_barrier_eV": "The Fermi level less the substrate's valence edge.", "work_of_separation_J_per_m2": "The energy to part the interface into two relaxed slabs, with the film still strained.", "shortest_distance_across_A": "The shortest distance between an atom of the substrate and one of the film.", "interface_dipole_eV": "How far joining raises the film's levels against the substrate's, from where a common vacuum level puts them."}, "search": ["the learned potential PET-MAD, with D3's dispersion, relaxed 32 placings, and has a work of separation of 0.14 J/m² for this one", "CdTe ends, before relaxing and in one cell of its face, in CdTe, CdTe at 2.3 Å", "C ends, before relaxing and in one cell of its face, in C₂, C₂ at 3.3 Å"], "other_endings": [], "bonding": "shortest distance across 3.63 Å (C–Te, the film's atom first); contacts within 1.17 times their covalent radii and 0.7 Å of both atoms' shortest: none", "structure": {"cell_A": [[0.0, 6.527, 0.0], [-13.846, 0.0, 0.0], [0.0, 0.0, 50.4]], "symbols": "Cd Te Cd Te Cd Te Cd Te Cd Te Cd Te Cd Te Cd Te Cd Te Cd Te Cd Te Cd Te Cd Te Cd Te Cd Te Cd Te Cd Te Cd Te Cd Te Cd Te Cd Te Cd Te Cd Te Cd Te Cd Te Cd Te Cd Te Cd Te Cd Te Cd Te C C C C C C C C C C C C C C C C C C C C C C C C C C C C C C C C C C C C C C C C C C C C C C C C C C C C C C C C C C C C C C C C C C C C C C C C C C C C C C C C C C C C C C C C C C C C C C C C C C C C C C C C C C C C C C C C C C C C C C C C C C C C C C C C C C C C C C C C", "substrate_atoms": 60, "positions_from_the_learned_potential_A": [[-6.93, 3.73, 8.39], [-9.23, 5.04, 7.58], [-9.23, 6.46, 10.0], [-6.93, 1.58, 10.13], [-6.92, 3.26, 12.4], [-9.23, 4.9, 12.4], [-9.23, 6.53, 14.7], [-6.92, 1.63, 14.7], [-6.92, 3.26, 17.01], [-9.23, 4.9, 17.01], [-9.23, 0.0, 19.32], [-6.92, 1.63, 19.32], [-6.92, 3.26, 21.63], [-9.23, 4.9, 21.63], [-9.23, 0.0, 23.93], [-6.92, 1.63, 23.93], [-6.93, 3.2, 26.32], [-9.23, 4.84, 26.2], [-9.22, 0.48, 27.92], [-6.92, 1.77, 28.73], [-2.31, 3.73, 8.39], [-4.62, 5.04, 7.58], [-4.62, 6.46, 10.0], [-2.31, 1.58, 10.13], [-2.31, 3.26, 12.4], [-4.62, 4.9, 12.4], [-4.62, 6.53, 14.7], [-2.31, 1.63, 14.7], [-2.31, 3.26, 17.01], [-4.62, 4.9, 17.01], [-4.62, 0.0, 19.32], [-2.31, 1.63, 19.32], [-2.31, 3.26, 21.63], [-4.62, 4.9, 21.63], [-4.62, 0.0, 23.93], [-2.31, 1.63, 23.93], [-2.31, 3.19, 26.33], [-4.62, 4.83, 26.19], [-4.61, 0.48, 27.9], [-2.3, 1.75, 28.72], [-11.54, 3.73, 8.39], [-0.0, 5.04, 7.58], [-0.0, 6.46, 10.0], [-11.54, 1.58, 10.13], [-11.54, 3.26, 12.4], [0.0, 4.9, 12.4], [-13.85, 6.53, 14.7], [-11.54, 1.63, 14.7], [-11.54, 3.26, 17.01], [-13.85, 4.9, 17.01], [0.0, 0.0, 19.32], [-11.54, 1.63, 19.32], [-11.54, 3.26, 21.63], [0.0, 4.9, 21.63], [0.0, 0.0, 23.93], [-11.54, 1.63, 23.93], [-11.53, 3.19, 26.33], [-13.84, 4.83, 26.19], [-13.83, 0.47, 27.91], [-11.53, 1.76, 28.73], [-13.63, 0.12, 42.82], [-0.06, 1.53, 42.82], [-13.56, 0.14, 39.3], [-1.07, 0.66, 39.3], [-13.64, 0.15, 35.82], [-0.08, 1.55, 35.82], [-13.63, 0.17, 32.35], [-1.14, 0.69, 32.36], [-1.41, 2.04, 42.82], [-1.69, 3.45, 42.82], [-1.34, 2.06, 39.3], [-2.7, 2.57, 39.3], [-1.43, 2.06, 35.82], [-1.7, 3.47, 35.82], [-1.41, 2.09, 32.36], [-2.76, 2.61, 32.36], [-0.6, 4.34, 42.82], [-0.88, 5.75, 42.82], [-0.53, 4.36, 39.3], [-1.88, 4.88, 39.3], [-0.61, 4.37, 35.82], [-0.89, 5.77, 35.82], [-0.6, 4.4, 32.34], [-1.95, 4.91, 32.35], [-3.86, 1.66, 42.82], [-4.13, 3.06, 42.82], [-3.79, 1.68, 39.3], [-5.14, 2.19, 39.3], [-3.87, 1.68, 35.82], [-4.15, 3.09, 35.82], [-3.85, 1.71, 32.34], [-5.21, 2.22, 32.35], [-3.04, 3.96, 42.82], [-3.32, 5.37, 42.82], [-2.97, 3.98, 39.3], [-4.33, 4.49, 39.3], [-3.05, 3.98, 35.83], [-3.33, 5.39, 35.82], [-3.04, 4.01, 32.36], [-4.39, 4.53, 32.34], [-2.23, 6.26, 42.82], [-2.5, 1.14, 42.82], [-2.16, 6.28, 39.3], [-3.51, 0.27, 39.3], [-2.24, 6.29, 35.82], [-2.52, 1.17, 35.82], [-2.22, 6.32, 32.35], [-3.58, 0.3, 32.34], [-6.3, 1.27, 42.82], [-6.58, 2.68, 42.82], [-6.23, 1.29, 39.3], [-7.58, 1.81, 39.3], [-6.32, 1.3, 35.83], [-6.59, 2.71, 35.83], [-6.3, 1.32, 32.36], [-7.65, 1.84, 32.36], [-5.49, 3.58, 42.82], [-5.76, 4.98, 42.82], [-5.42, 3.6, 39.3], [-6.77, 4.11, 39.3], [-5.5, 3.6, 35.82], [-5.78, 5.01, 35.82], [-5.48, 3.63, 32.34], [-6.84, 4.14, 32.34], [-4.67, 5.88, 42.82], [-4.95, 0.76, 42.82], [-4.6, 5.9, 39.3], [-5.95, 6.41, 39.3], [-4.68, 5.9, 35.82], [-4.96, 0.78, 35.82], [-4.67, 5.93, 32.34], [-6.02, 6.45, 32.34], [-8.74, 0.89, 42.82], [-9.02, 2.29, 42.82], [-8.67, 0.91, 39.3], [-10.03, 1.42, 39.3], [-8.76, 0.92, 35.82], [-9.03, 2.32, 35.82], [-8.74, 0.94, 32.35], [-10.09, 1.45, 32.35], [-7.93, 3.19, 42.82], [-8.21, 4.6, 42.82], [-7.86, 3.21, 39.3], [-9.21, 3.73, 39.3], [-7.95, 3.22, 35.82], [-8.22, 4.63, 35.83], [-7.93, 3.24, 32.35], [-9.28, 3.76, 32.35], [-7.11, 5.5, 42.82], [-7.39, 0.37, 42.82], [-7.04, 5.52, 39.3], [-8.4, 6.03, 39.3], [-7.13, 5.52, 35.83], [-7.41, 0.4, 35.83], [-7.11, 5.55, 32.34], [-8.46, 6.06, 32.34], [-11.19, 0.5, 42.82], [-11.46, 1.91, 42.82], [-11.12, 0.52, 39.3], [-12.47, 1.04, 39.3], [-11.2, 0.53, 35.81], [-11.48, 1.93, 35.82], [-11.19, 0.56, 32.35], [-12.54, 1.07, 32.35], [-10.37, 2.81, 42.82], [-10.65, 4.21, 42.82], [-10.3, 2.83, 39.3], [-11.66, 3.34, 39.3], [-10.39, 2.83, 35.82], [-10.66, 4.24, 35.83], [-10.37, 2.86, 32.35], [-11.73, 3.37, 32.34], [-9.56, 5.11, 42.82], [-9.83, 6.52, 42.82], [-9.49, 5.13, 39.3], [-10.84, 5.65, 39.3], [-9.58, 5.14, 35.83], [-9.85, 0.02, 35.83], [-9.56, 5.17, 32.34], [-10.91, 5.68, 32.34], [-12.82, 2.42, 42.82], [-13.09, 3.83, 42.82], [-12.75, 2.44, 39.3], [-0.25, 2.96, 39.3], [-12.83, 2.45, 35.82], [-13.11, 3.85, 35.82], [-12.82, 2.48, 32.35], [-0.32, 2.99, 32.36], [-12.0, 4.73, 42.82], [-12.28, 6.13, 42.82], [-11.93, 4.75, 39.3], [-13.28, 5.26, 39.3], [-12.02, 4.75, 35.82], [-12.29, 6.16, 35.81], [-12.0, 4.78, 32.34], [-13.35, 5.29, 32.34]], "relaxed_positions_A": [[-6.93, 3.73, 8.39], [-9.23, 5.04, 7.58], [-9.23, 6.46, 10.0], [-6.93, 1.58, 10.13], [-6.92, 3.26, 12.4], [-9.23, 4.9, 12.4], [-9.23, 6.53, 14.7], [-6.92, 1.63, 14.7], [-6.92, 3.26, 17.01], [-9.23, 4.9, 17.01], [-9.23, 0.0, 19.32], [-6.92, 1.63, 19.32], [-6.92, 3.26, 21.63], [-9.23, 4.9, 21.63], [-9.23, 0.0, 23.93], [-6.92, 1.63, 23.93], [-6.92, 3.19, 26.33], [-9.22, 4.85, 26.22], [-9.21, 0.44, 28.01], [-6.91, 1.79, 28.75], [-2.31, 3.73, 8.39], [-4.62, 5.04, 7.58], [-4.62, 6.46, 10.0], [-2.31, 1.58, 10.13], [-2.31, 3.26, 12.4], [-4.62, 4.9, 12.4], [-4.62, 6.53, 14.7], [-2.31, 1.63, 14.7], [-2.31, 3.26, 17.01], [-4.62, 4.9, 17.01], [-4.62, 0.0, 19.32], [-2.31, 1.63, 19.32], [-2.31, 3.26, 21.63], [-4.62, 4.9, 21.63], [-4.62, 0.0, 23.93], [-2.31, 1.63, 23.93], [-2.3, 3.19, 26.33], [-4.61, 4.85, 26.21], [-4.6, 0.44, 28.01], [-2.29, 1.78, 28.75], [-11.54, 3.73, 8.39], [-0.0, 5.04, 7.58], [-0.0, 6.46, 10.0], [-11.54, 1.58, 10.13], [-11.54, 3.26, 12.4], [0.0, 4.9, 12.4], [-13.85, 6.53, 14.7], [-11.54, 1.63, 14.7], [-11.54, 3.26, 17.01], [-13.85, 4.9, 17.01], [0.0, 0.0, 19.32], [-11.54, 1.63, 19.32], [-11.54, 3.26, 21.63], [0.0, 4.9, 21.63], [0.0, 0.0, 23.93], [-11.54, 1.63, 23.93], [-11.53, 3.18, 26.33], [-13.83, 4.85, 26.21], [-13.83, 0.44, 28.01], [-11.52, 1.78, 28.76], [-13.7, 0.24, 42.53], [-0.13, 1.65, 42.53], [-13.63, 0.26, 39.01], [-1.14, 0.77, 39.01], [-13.66, 0.12, 35.65], [-0.09, 1.53, 35.64], [-13.64, 0.23, 32.3], [-1.15, 0.75, 32.3], [-1.49, 2.16, 42.53], [-1.76, 3.57, 42.53], [-1.42, 2.18, 39.01], [-2.77, 2.69, 39.01], [-1.44, 2.04, 35.64], [-1.72, 3.44, 35.64], [-1.43, 2.15, 32.31], [-2.77, 2.67, 32.31], [-0.67, 4.46, 42.53], [-0.95, 5.87, 42.53], [-0.6, 4.48, 39.01], [-1.95, 5.0, 39.01], [-0.63, 4.34, 35.64], [-0.91, 5.75, 35.64], [-0.61, 4.46, 32.29], [-1.96, 4.97, 32.29], [-3.93, 1.78, 42.53], [-4.2, 3.18, 42.53], [-3.86, 1.8, 39.01], [-5.21, 2.31, 39.01], [-3.89, 1.65, 35.64], [-4.16, 3.06, 35.65], [-3.87, 1.77, 32.31], [-5.22, 2.28, 32.3], [-3.11, 4.08, 42.53], [-3.39, 5.48, 42.53], [-3.04, 4.1, 39.01], [-4.4, 4.61, 39.01], [-3.07, 3.96, 35.65], [-3.35, 5.37, 35.64], [-3.05, 4.08, 32.3], [-4.41, 4.59, 32.29], [-2.3, 6.38, 42.53], [-2.58, 1.26, 42.53], [-2.23, 6.4, 39.01], [-3.58, 0.39, 39.01], [-2.26, 6.26, 35.65], [-2.54, 1.14, 35.64], [-2.24, 6.38, 32.29], [-3.59, 0.36, 32.3], [-6.37, 1.39, 42.53], [-6.65, 2.8, 42.53], [-6.3, 1.41, 39.01], [-7.65, 1.93, 39.01], [-6.33, 1.27, 35.64], [-6.61, 2.68, 35.64], [-6.31, 1.39, 32.31], [-7.66, 1.9, 32.31], [-5.56, 3.69, 42.53], [-5.83, 5.1, 42.53], [-5.49, 3.72, 39.01], [-6.84, 4.23, 39.01], [-5.51, 3.57, 35.65], [-5.79, 4.98, 35.64], [-5.5, 3.69, 32.29], [-6.85, 4.2, 32.29], [-4.74, 6.0, 42.53], [-5.02, 0.88, 42.53], [-4.67, 6.02, 39.01], [-6.03, 6.53, 39.01], [-4.7, 5.87, 35.64], [-4.98, 0.75, 35.64], [-4.68, 5.99, 32.29], [-6.03, 6.51, 32.3], [-8.82, 1.01, 42.53], [-9.09, 2.41, 42.53], [-8.75, 1.03, 39.01], [-10.1, 1.54, 39.01], [-8.77, 0.88, 35.64], [-9.05, 2.29, 35.64], [-8.76, 1.0, 32.3], [-10.11, 1.51, 32.3], [-8.0, 3.31, 42.53], [-8.28, 4.72, 42.53], [-7.93, 3.33, 39.01], [-9.28, 3.85, 39.01], [-7.96, 3.19, 35.64], [-8.24, 4.59, 35.64], [-7.94, 3.31, 32.3], [-9.29, 3.82, 32.29], [-7.19, 5.61, 42.53], [-7.46, 0.49, 42.53], [-7.12, 5.63, 39.01], [-8.47, 6.15, 39.01], [-7.15, 5.49, 35.64], [-7.42, 0.37, 35.65], [-7.12, 5.61, 32.29], [-8.48, 6.12, 32.29], [-11.26, 0.62, 42.53], [-11.54, 2.03, 42.53], [-11.19, 0.64, 39.01], [-12.54, 1.16, 39.01], [-11.22, 0.5, 35.64], [-11.49, 1.91, 35.64], [-11.2, 0.62, 32.3], [-12.55, 1.13, 32.31], [-10.44, 2.93, 42.53], [-10.72, 4.33, 42.53], [-10.37, 2.95, 39.01], [-11.73, 3.46, 39.01], [-10.4, 2.8, 35.64], [-10.68, 4.21, 35.64], [-10.38, 2.92, 32.3], [-11.73, 3.43, 32.3], [-9.63, 5.23, 42.53], [-9.91, 6.64, 42.53], [-9.56, 5.25, 39.01], [-10.91, 5.76, 39.01], [-9.59, 5.11, 35.64], [-9.87, -0.01, 35.64], [-9.57, 5.23, 32.29], [-10.92, 5.74, 32.29], [-12.89, 2.54, 42.53], [-13.16, 3.95, 42.53], [-12.82, 2.56, 39.01], [-0.32, 3.08, 39.01], [-12.85, 2.42, 35.64], [-13.13, 3.83, 35.64], [-12.83, 2.54, 32.3], [-0.33, 3.05, 32.3], [-12.07, 4.85, 42.53], [-12.35, 6.25, 42.53], [-12.0, 4.87, 39.01], [-13.36, 5.38, 39.01], [-12.03, 4.72, 35.64], [-12.31, 6.13, 35.64], [-12.01, 4.84, 32.29], [-13.36, 5.35, 32.29]], "largest_force_eV_per_A": 0.153}, "notes_on_the_results": {"warnings": ["C has few states at its Fermi level, which its faces, strain or doping can therefore move, and it's calculated without spin–orbit coupling."]}, "run_times": ["structure search with the learned potential PET-MAD and D3 (196 atoms): 762 s on 16 vCPUs (AMD EPYC).", "r²SCAN+rVV10 potentials and edges of a bulk crystal in our DFT code (2 atoms): 4 s on 16 vCPUs (AMD EPYC).", "HSE06 band edges of a bulk crystal in our DFT code (2 atoms): 9 s on 16 vCPUs (AMD EPYC).", "r²SCAN+rVV10 relaxation of a slab in our DFT code, 3 runs (60 to 196 atoms): 41 to 1,749 s each on 16 vCPUs (AMD EPYC, Intel Xeon).", "r²SCAN+rVV10 single point of a slab in our DFT code (196 atoms): 1,575 s on 60 vCPUs (Intel Xeon).", "r²SCAN+rVV10 single point of a slab in our DFT code, 2 runs (60 to 136 atoms): 146 s each on 16 vCPUs (AMD EPYC)."]}